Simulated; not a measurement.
{"formula": "BaSr2WN4", "space_group": "Pbca", "property": "Bader charges", "method": {"name": "r²SCAN, with Bader's analysis of the density", "program": "our DFT code", "known_error": "In our tests on over 100 crystals, our DFT code's and VASP's mean charges of an element differed by 0.01 e in the median, and by about 0.3 e at most, in perchlorates, where our DFT code's match a calculation with all the electrons."}, "notes": ["A Bader charge is not an oxidation state: in a salt it's usually smaller, and in an alloy it also counts how the atoms share the space.", "Our own script averages the atoms' charges, and gives any maximum of the density on a bond between two like atoms of a non-metal or metalloid to those atoms.", "The values leave out spin–orbit coupling.", "The remaining notes are on the crystal's structure and ground state.", "The gap in r²SCAN is typically 20 to 30% too narrow, by our tests."], "values": {"mean_charges_e": {"Ba": 1.43, "Sr": 1.5, "W": 2.25, "N": -1.67}, "mean_basin_volumes_Å3": {"Ba": 27.3, "Sr": 18.2, "W": 12.3, "N": 19.6}}, "structure": {"cell": {"a": 9.815, "b": 11.852, "c": 10.607}, "sites": [["Ba", "8c", 0.1871, 0.1189, 0.2277], ["Sr", "8c", 0.032, 0.1035, 0.6243], ["Sr", "8c", 0.1278, 0.6403, 0.5329], ["W", "8c", 0.196, 0.112, 0.9013], ["N", "8c", 0.063, 0.0103, 0.8453], ["N", "8c", 0.1155, 0.2272, 0.9961], ["N", "8c", 0.1848, 0.5321, 0.0062], ["N", "8c", 0.2082, 0.6705, 0.7635]], "relaxed_in": "r²SCAN", "starting_structure": "a guess, made by putting other elements into another crystal's structure, and relaxing or resizing it with learned potentials"}, "ground_state": {"method": "r²SCAN", "program": "our DFT code", "energy_above_hull_meV_per_atom": 0, "magnetic_order": "none"}, "run_times": {"this_property": ["Our DFT code, r²SCAN single point with Bader charges (64 atoms, 36 k-points): 33 s on 16 vCPUs (AMD EPYC)."]}}